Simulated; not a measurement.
{"material": "P-3m1 SrZn₂As₂(0001) on Fm-3m GeTe(111)", "family": "junctions of semiconductors and insulators", "design": {"substrate": "GeTe Fm-3m", "film": "SrZn2As2", "fit": 1}, "method": "One abrupt interface between two stoichiometric slabs in vacuum, at 0 K, with the film strained to the substrate. Indices are on the axes of each space group's standard setting. Each crystal was relaxed beforehand in r²SCAN+rVV10 in VASP. The learned potential PET-MAD ranked its faces and endings, and with D3 chose the arrangement, and but for magnetic metals and some other magnets set the film's thinning and inner displacements and each slab's far face, which DFT holds as they are. r²SCAN+rVV10 in our DFT code (PAW, 480 eV, dipole correction) relaxed up to 6 Å on each side of the interface, and the same atoms of each slab alone, for up to three pairs of endings. The values are those of the pair with the highest work of separation less the cost of its two cuts, which is the potential's less what the bare slabs gain in DFT. Band edges are those of the unstrained bulk crystals in HSE06, plus any spin–orbit shift from r²SCAN in VASP, lined up by the atoms' potentials in each slab's middle, and followed to the interface along any field there.", "check_against_measurements": {"summary": "The valence offsets were compared with published measurements on 103 pairs, whatever face was measured, and the conduction offsets on 40, many of them derived from measured gaps. They were 0.91 and 0.93 eV off (root mean square). Half of the valence offsets were within 0.38 eV, but 19 missed by over 1 eV, and the worst by 3.9 eV. Sorted afterwards, those with a face that is said to be made neutral by a partly filled plane, or with a warning of a field, did no better than predicting no change, and those with a gap of over 6 eV were about 1.2 eV off. The work and the dipole are unchecked. About a fifth of the library was added after this comparison: most of its magnets, ordered alloys and semimetals, every crystal of over 24 atoms, and those with Pr, Nd or a noble gas.", "properties": {"valence offset": {"bar": "missed, with a mean error in a change of 0.92 eV, against a bar of 0.35 and 1.76 for predicting no change", "least_change_taken_as_resolved": "0.95 eV"}, "conduction offset": {"bar": "missed, with a mean error in a change of 0.70 eV, against a bar of 0.35 and 1.42 for predicting no change", "least_change_taken_as_resolved": "0.95 eV"}}}, "known_limit": "Our DFT code often warns that a k-mesh, which is shifted off Γ, lacks the crystal's symmetry. For 107 bulk crystals with that warning, the HSE06 gaps were within 0.1 eV of VASP's. Its effect on the slabs is untested.", "warnings": ["Spin–orbit coupling may close or invert GeTe's gap, which these edges don't allow for, so they may be out by a few tenths of an eV.", "Nothing tests how far the two crystals would react in time, or whether this interface could be grown. Other faces, endings or oxygen contents can give very different values."], "caution": "Some of these results are doubtful; see the notes after them.", "substrate": {"formula": "GeTe", "space_group": "Fm-3m", "lattice_lengths_A": [5.945, 5.945, 5.945], "face": "(111)", "cells_in_the_ending": 2, "outer_planes_before_relaxing": "Ge, Te₂ at 1.7 Å", "on_the_relaxed_bare_face": "each element's outermost atom lies at a depth of 0.0 Å for Ge and 1.3 Å for Te", "hse06_gap_eV": 0.28, "r2scan_rvv10_gap_without_spin_orbit_coupling_eV": 0.12, "spin_orbit_coupling_included": true, "bare_ionisation_energy_eV": 4.44, "bare_electron_affinity_eV": 4.16}, "film": {"formula": "SrZn2As2", "space_group": "P-3m1", "lattice_lengths_A": [4.202, 4.202, 7.247], "face": "(0001)", "cells_in_the_ending": 1, "outer_planes_before_relaxing": "Zn, As at 0.7 Å, Sr at 2.7 Å", "on_the_relaxed_bare_face": "each element's outermost atom lies at a depth of 0.0 Å for Zn, 0.4 Å for As and 2.5 Å for Sr", "note": "The lattice lengths are the unstrained crystal's, and the bare levels the strained film's.", "hse06_gap_eV": 1.09, "r2scan_rvv10_gap_without_spin_orbit_coupling_eV": 0.73, "spin_orbit_coupling_included": true, "bare_ionisation_energy_eV": 4.7, "bare_electron_affinity_eV": 3.62}, "fit": "2 cells of SrZn₂As₂(0001) on 2 of GeTe(111), with [11-20] along [10-1], in 30.6 Å² and 68 atoms; the film is strained by +0.0% and +0.0% in the plane and +0.1% along its normal", "values": {"valence_offset_eV": -0.18, "conduction_offset_eV": 0.63, "work_of_separation_J_per_m2": 0.67, "shortest_distance_across_A": 2.83, "interface_dipole_eV": 0.08, "alignment": "straddling (type I), with the lower conduction edge in GeTe and the higher valence edge in GeTe"}, "standard_errors": {}, "definitions": {"valence_offset_eV": "The film's valence edge less the substrate's.", "conduction_offset_eV": "The film's conduction edge less the substrate's.", "work_of_separation_J_per_m2": "The energy to part the interface into two relaxed slabs, with the film still strained.", "shortest_distance_across_A": "The shortest distance between an atom of the substrate and one of the film.", "interface_dipole_eV": "How far joining raises the film's levels against the substrate's, from where a common vacuum level puts them."}, "search": ["the learned potential PET-MAD, with D3's dispersion, relaxed 32 placings, and has a work of separation of 0.72 J/m² for this one", "GeTe(111) is made neutral by a partly filled outer plane, and ends, before relaxing and in 2 cells of its face, in Ge, Te₂ at 1.7 Å", "SrZn₂As₂ ends, before relaxing and in one cell of its face, in Zn, As at 0.7 Å, Sr at 2.7 Å"], "other_endings": [], "bonding": "shortest distance across 2.83 Å (Zn–Te, the film's atom first); contacts within 1.17 times their covalent radii and 0.7 Å of both atoms' shortest: Zn–Te 6.5 per nm² at 2.83–2.97 Å", "structure": {"cell_A": [[4.204, 0.0, 0.0], [0.0, 7.281, 0.0], [0.0, 0.0, 67.2]], "symbols": "Ge Te Te Ge Ge Te Te Ge Ge Te Te Ge Ge Te Te Ge Ge Te Te Ge Ge Te Te Ge Ge Te Te Ge Zn As Sr As Zn Zn As Sr As Zn Zn As Sr As Zn Zn As Sr As Zn Zn As Sr As Zn Zn As Sr As Zn Zn As Sr As Zn Zn As Sr As Zn", "substrate_atoms": 28, "positions_from_the_learned_potential_A": [[2.12, 6.06, 7.67], [0.01, 4.82, 9.04], [2.11, 1.15, 9.06], [0.01, 0.04, 10.59], [2.11, 3.71, 11.11], [2.1, 6.01, 12.66], [0.0, 2.41, 12.58], [2.1, 1.21, 14.34], [4.2, 4.85, 14.34], [0.0, 7.28, 16.06], [2.1, 3.64, 16.06], [0.0, 2.43, 17.77], [2.1, 6.07, 17.77], [2.1, 1.21, 19.49], [4.2, 4.85, 19.49], [2.1, 3.64, 21.21], [0.0, 7.28, 21.21], [0.0, 2.43, 22.92], [2.1, 6.07, 22.92], [0.0, 4.85, 24.64], [2.1, 1.21, 24.64], [2.08, 3.67, 26.33], [4.18, 0.03, 26.37], [2.15, 6.0, 27.9], [4.2, 2.39, 28.27], [4.17, 4.94, 29.79], [2.08, 1.19, 29.81], [2.15, 3.58, 31.24], [4.11, 2.48, 59.53], [2.01, 1.26, 59.19], [2.01, 3.69, 57.08], [4.11, 2.48, 55.11], [2.01, 1.26, 54.39], [4.11, 2.48, 52.52], [2.01, 1.26, 51.8], [2.01, 3.69, 49.83], [4.11, 2.48, 47.86], [2.01, 1.26, 47.14], [4.11, 2.48, 45.27], [2.01, 1.26, 44.55], [2.01, 3.69, 42.58], [4.11, 2.48, 40.61], [2.01, 1.26, 39.89], [4.11, 2.48, 38.02], [2.01, 1.27, 37.3], [2.0, 3.68, 35.33], [4.09, 2.48, 33.26], [1.98, 1.16, 32.64], [2.01, 6.12, 59.53], [4.11, 4.9, 59.19], [4.11, 0.05, 57.08], [2.01, 6.12, 55.11], [4.11, 4.9, 54.39], [2.01, 6.12, 52.52], [4.11, 4.9, 51.8], [4.11, 0.05, 49.83], [2.01, 6.12, 47.86], [4.11, 4.9, 47.14], [2.01, 6.12, 45.27], [4.11, 4.9, 44.55], [4.11, 0.05, 42.58], [2.01, 6.12, 40.61], [4.11, 4.9, 39.89], [2.01, 6.12, 38.02], [4.11, 4.91, 37.3], [4.11, 0.07, 35.34], [2.03, 6.12, 33.39], [4.15, 5.01, 32.71]], "relaxed_positions_A": [[2.12, 6.06, 7.67], [0.01, 4.82, 9.04], [2.11, 1.15, 9.06], [0.01, 0.04, 10.59], [2.11, 3.71, 11.11], [2.1, 6.01, 12.66], [0.0, 2.41, 12.58], [2.1, 1.21, 14.34], [4.2, 4.85, 14.34], [0.0, 7.28, 16.06], [2.1, 3.64, 16.06], [0.0, 2.43, 17.77], [2.1, 6.07, 17.77], [2.1, 1.21, 19.49], [4.2, 4.85, 19.49], [2.1, 3.64, 21.21], [0.0, 7.28, 21.21], [0.0, 2.43, 22.92], [2.1, 6.07, 22.92], [0.0, 4.85, 24.64], [2.1, 1.21, 24.64], [2.09, 3.67, 26.33], [4.19, 0.02, 26.37], [2.11, 6.02, 27.86], [4.2, 2.4, 28.29], [4.18, 4.95, 29.8], [2.08, 1.19, 29.83], [2.09, 3.64, 31.17], [4.12, 2.47, 59.55], [2.02, 1.26, 59.21], [2.02, 3.69, 57.1], [4.13, 2.47, 55.13], [2.02, 1.26, 54.41], [4.13, 2.47, 52.54], [2.02, 1.26, 51.82], [2.02, 3.69, 49.85], [4.13, 2.47, 47.88], [2.02, 1.26, 47.16], [4.13, 2.47, 45.29], [2.02, 1.26, 44.57], [2.02, 3.69, 42.6], [4.13, 2.47, 40.63], [2.02, 1.26, 39.91], [4.13, 2.47, 38.04], [2.03, 1.26, 37.32], [2.03, 3.68, 35.35], [4.13, 2.47, 33.29], [2.02, 1.18, 32.66], [2.02, 6.11, 59.55], [4.12, 4.9, 59.21], [4.13, 0.05, 57.1], [2.02, 6.11, 55.13], [4.13, 4.9, 54.41], [2.02, 6.11, 52.54], [4.13, 4.9, 51.82], [4.13, 0.05, 49.85], [2.02, 6.11, 47.88], [4.13, 4.9, 47.16], [2.02, 6.11, 45.29], [4.13, 4.9, 44.57], [4.13, 0.05, 42.6], [2.02, 6.11, 40.63], [4.13, 4.9, 39.91], [2.02, 6.11, 38.04], [4.13, 4.9, 37.32], [4.13, 0.06, 35.36], [2.04, 6.11, 33.38], [4.15, 4.98, 32.76]], "largest_force_eV_per_A": 0.073}, "notes_on_the_results": {"warnings": ["GeTe's bare levels, and so the dipole, are those of its partly filled plane, and may be far from a real surface's. So may the line-up, where the crystals hardly bond."]}, "run_times": ["structure search with the learned potential PET-MAD and D3 (68 atoms): 90 s on 16 vCPUs (AMD EPYC).", "r²SCAN+rVV10 potentials and edges of a bulk crystal in our DFT code, 2 runs (2 to 5 atoms): 3 to 5 s each on 16 vCPUs (AMD EPYC).", "HSE06 band edges of a bulk crystal in our DFT code, 2 runs (2 to 5 atoms): 5 to 7 s each on 16 vCPUs (AMD EPYC).", "r²SCAN+rVV10 relaxation of a slab in our DFT code, 3 runs (28 to 68 atoms): 17 to 91 s each on 16 vCPUs (AMD EPYC).", "r²SCAN+rVV10 single point of a slab in our DFT code, 3 runs (28 to 68 atoms): 20 to 194 s each on 16 vCPUs (AMD EPYC)."]}